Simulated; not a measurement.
{"property": "nucleation of a metal on a surface: a small cluster, flat against heaped", "metal": "Sn", "atoms": 5, "substrate": "bare RuO₂(110)", "series": ["Sn clusters on bare RuO₂(110), by the number of atoms", "Clusters of 5 atoms on bare RuO₂(110), by the metal", "Clusters of 5 Sn atoms, by the substrate"], "slab": "The slab was cut from the bulk crystal, with 3 trilayers. The lowest is held at the bulk's places. Its cell has 108 atoms. This slab's lowest state is magnetic in r²SCAN+rVV10, and more weakly so in RPBE, which wasn't checked against a measurement.", "method": "Plane-wave PAW DFT, with a dipole correction, a 3×3 k-mesh and 0.15 eV of Gaussian smearing, from which the energies are extrapolated to none. PBEsol (cutoff 510 eV) chose the structures. r²SCAN+rVV10 (570 eV) and RPBE (510 eV) relaxed those again wherever they give a value, with no wider search. All are on r²SCAN+rVV10's lattice. In the DFT code each final energy had a search for lower electronic states with collinear spins, which doesn't try every magnetic order. There is no spin–orbit, zero-point or thermal term, and no vibrations were calculated. The free atom is in each method's lowest state, which needn't be the real atom's.", "search": "The learned potentials PET-MAD-S v1.6.0 and PET-OMat-S v1.0.0 (with D3) and a third one relaxed 470 random, grown and altered starts, and any that split or came within 4.3 Å of its periodic image was dropped. PBEsol at 450 eV on a 2×2 k-mesh shifted off Γ began to relax 21 of their low structures, and went on with 8, of which 2 had the full settings. A potential also chose some of the relaxations' steps, but every structure here ends on DFT's own forces (at most 0.06 eV/Å, or 0.08 in the other relaxed methods).", "definitions": "A cluster is heaped if an atom sits on top of others, or stands over 1.2 Å above one and clearly further from the slab, so an upright one counts. Any other is called flat, and can be tilted, puckered or even three-dimensional. Either may be a saddle. One under which a bond of the slab has parted counts apart, as reacted. Reactions, alloying and defects weren't searched for. But for their difference, the energies are of the lower of flat and heaped, and a positive binding is a gain.", "known_errors": "This method missed our own marks against measurements. In r²SCAN+rVV10, dimers' binding on metals had a median error of 47% (0.09 eV; always guessing the measured median gives 34%), too strong in 6 of 14, with the right sign in 10 of 11 changes over 0.1 eV. Lone atoms' binding, nearly all on metals, had a median error of 26% (0.53 eV; always guessing the measured median gives 15%), too strong in 21 of 26, with the right sign in 48 of 62 changes over 0.1 eV. Whether the flat cluster of six is the lower gave the observed wetting in 50 of 59 pairs, and wrongly said 'wets' in 9 and 'does not wet' in 0, while guessing that metals alone are wetted gets 50. No nitride, silica or passivated face was among these. A search of twice the effort from another seed, on 25 random pairs of this sort, ended over 0.1 eV lower for 8 of 129 structures and as much higher for 1 (by at most 1.2 eV, or 11% of that one's binding against free atoms). It found 6 forms that the first hadn't, and missed 3. With a denser mesh (and a metal one layer thicker) or a wider sheet, the binding per atom of 12 clusters of four against free atoms moved by at most 0.09 eV (2%). Heaped less flat moved by at most 0.11 eV (10% of its mean size), but for one case whose new search missed the lowest heap, by 2.0 eV.", "doubts": ["Some of these results are doubtful; see the notes after them."], "energies_eV": {"heaped less flat, for the whole cluster (positive if flat is lower)": {"PBEsol": 1.36, "r²SCAN+rVV10": 1.38, "RPBE": 1.08}, "binding per atom, against lone adatoms": {"PBEsol": -0.02, "r²SCAN+rVV10": -0.25, "RPBE": -0.23}, "binding of the last atom, against a lone adatom": {"PBEsol": 0.06, "r²SCAN+rVV10": -0.12, "RPBE": -0.21}, "binding per atom, against free atoms": {"PBEsol": 4.05, "r²SCAN+rVV10": 3.99, "RPBE": 3.05}, "binding against two clusters, of 3 and 2 atoms": {"PBEsol": -0.01}}, "agreement_on_the_sign": {"heaped less flat, for the whole cluster (positive if flat is lower)": "all 3 methods agree", "binding per atom, against lone adatoms": "too close to tell, as a value is within 0.04 eV of zero"}, "structures_in_PBEsol": {"surface_cell_ang": [[11.25, 0.0], [-4.16, 10.45]], "flat": {"shape": "planar", "raised_atoms": 0, "distances_between_neighbours_ang": [2.94, 3.04, 3.17, 3.35, 3.44, 3.75], "each_atom's_nearest_in_the_slab_ang": ["O 2.07", "O 2.09, O 2.30", "O 2.10", "O 2.16, O 2.17, O 2.40", "O 2.09"], "heights_over_the_clean_slab's_highest_atom_but_H_ang": [1.1, 1.12, 1.27, 1.18, 1.45], "largest_move_of_a_slab_atom_but_H_ang": 0.23, "bader_charge_e": 3.88, "atoms'_Hirshfeld_moments_muB": [0.0, 0.0, 0.0, 0.0, 0.0], "moment_of_the_cell_muB": 0.1, "work_function_eV": 4.15, "binding_within_the_cluster_lifted_off_and_frozen_eV": 10.4, "binding_of_that_frozen_cluster_to_the_slab_eV": 9.82, "distance_to_its_periodic_image_ang": 5.3, "atoms_from_its_middle_ang": ["Sn 3.09 -0.74 -0.13", "Sn -2.49 -0.28 -0.10", "Sn 0.71 0.98 0.05", "Sn 0.41 -2.75 -0.04", "Sn -1.73 2.78 0.22"], "nearest_slab_atoms_ang": ["O 4.49 0.45 -1.09", "O -0.65 3.96 -1.11", "O -4.10 -1.15 -1.10", "O 1.91 2.22 -1.14", "O -1.46 -2.96 -1.09", "O 0.99 -4.56 -1.10", "O -1.75 -0.48 -2.27", "O 0.82 -2.24 -2.35", "O 2.21 -0.19 -2.41", "Ru 2.83 -2.13 -2.41", "O -0.40 1.56 -2.38", "Ru -0.31 -3.88 -2.46", "Ru -2.38 1.46 -2.29", "Ru 0.23 -0.34 -2.39", "O -3.00 3.34 -2.32", "Ru -2.85 -2.12 -2.37", "O 4.81 -1.96 -2.40", "Ru 3.27 1.43 -2.39", "Ru 0.67 3.16 -2.40", "O -4.36 1.29 -2.30", "Ru -1.89 4.93 -2.36"]}, "heaped": {"shape": "three-dimensional", "raised_atoms": 1, "distances_between_neighbours_ang": [2.86, 2.88, 2.93, 2.94, 3.26, 3.59], "each_atom's_nearest_in_the_slab_ang": ["Ru 3.71", "O 2.07, O 2.29", "O 2.08", "O 2.12, O 2.22, O 2.25", "O 2.06"], "heights_over_the_clean_slab's_highest_atom_but_H_ang": [2.51, 0.94, 1.1, 1.02, 2.11], "largest_move_of_a_slab_atom_but_H_ang": 0.26, "bader_charge_e": 3.24, "atoms'_Hirshfeld_moments_muB": [0.0, 0.0, 0.0, 0.0, 0.0], "moment_of_the_cell_muB": 3.5, "work_function_eV": 4.13, "binding_within_the_cluster_lifted_off_and_frozen_eV": 10.65, "binding_of_that_frozen_cluster_to_the_slab_eV": 8.22, "distance_to_its_periodic_image_ang": 5.6, "atoms_from_its_middle_ang": ["Sn -0.73 -0.02 0.97", "Sn -3.11 0.43 -0.60", "Sn 2.57 -0.24 -0.43", "Sn 0.06 -2.33 -0.52", "Sn 1.20 2.16 0.57"], "nearest_slab_atoms_ang": ["O 1.40 2.69 -1.41", "O -4.58 -0.78 -1.38", "O 4.03 0.86 -1.43", "O 0.41 -4.27 -1.30", "O 0.27 -1.88 -2.69", "O -1.95 -2.64 -1.48", "O -2.32 -0.10 -2.68", "O 1.62 0.20 -2.63", "Ru -2.95 1.87 -2.78", "Ru 2.29 -1.73 -2.68", "Ru -0.82 -3.58 -2.78", "Ru 2.72 1.81 -2.68", "Ru -3.36 -1.78 -2.68", "O -4.92 1.64 -2.73", "O 4.27 -1.59 -2.67", "Ru -0.35 0.07 -2.72", "O -0.97 1.92 -2.65"]}}, "lone_adatom": {"binding_against_the_free_atom_eV": {"PBEsol": 4.06, "r²SCAN+rVV10": 4.24, "RPBE": 3.29}, "in_PBEsol": {"each_atom's_nearest_in_the_slab_ang": ["O 2.13, O 2.13, O 2.36"], "heights_over_the_clean_slab's_highest_atom_but_H_ang": [1.19], "largest_move_of_a_slab_atom_but_H_ang": 0.19, "bader_charge_e": 1.24, "atoms'_Hirshfeld_moments_muB": [0.0], "moment_of_the_cell_muB": 5.5, "work_function_eV": 4.67}}, "free_atom's_unpaired_electrons": {"PBEsol": 2.0, "r²SCAN+rVV10": 2.0, "RPBE": 2.0}, "clean_slab_in_PBEsol": {"work_function_eV": 5.39}, "other_runs": "Those of the lone adatom, the clean slab and the other references are in this pair's record of two atoms, and each smaller cluster's in its own.", "notes_on_the_results": {"doubts": ["The program questioned the state or energy of the free atom in PBEsol (fractionally_occupied_shell).", "The clean slab is magnetic in PBEsol, r²SCAN+rVV10 and RPBE, which may be an artefact, and the energies there include whatever of that magnetism the metal quenches."]}, "run_times": ["relaxations with a learned potential, and not DFT, 5 runs (113 atoms): 2 to 46 s each on one shared H100.", "search for a cluster's structures on the learned potential PET-MAD-S v1.6.0 (113 atoms): 516 s on 8 vCPUs (Intel Xeon).", "search for a cluster's structures on the learned potential PET-OMat-S v1.0.0 (113 atoms): 701 s on 8 vCPUs (AMD EPYC).", "PBEsol points of a first look at a cluster, in the DFT code, 9 runs (113 atoms): 13 to 19 s each on one H100.", "PBEsol points of a first look at a cluster (first steps chosen on PET-MAD-S v1.6.0, corrected to them), in the DFT code, 7 runs (113 atoms): 23 to 29 s each on one H100.", "PBEsol points of a first look at a cluster (first steps chosen on PET-OMat-S v1.0.0, corrected to them), in the DFT code, 5 runs (113 atoms): 22 to 25 s each on one H100.", "PBEsol points that relax a cluster (first steps chosen on PET-OMat-S v1.0.0, corrected to them), in the DFT code, 2 runs (113 atoms): 30 to 53 s each on one H100.", "PBEsol points that relax a cluster (first steps chosen on PET-MAD-S v1.6.0, corrected to them), in the DFT code, 3 runs (113 atoms): 20 to 45 s each on one H100.", "PBEsol points that relax a cluster, in the DFT code, 3 runs (113 atoms): 22 to 55 s each on one H100.", "PBEsol points that relax a cluster, with the search for lower states (first steps chosen on PET-MAD-S v1.6.0, corrected to them), in the DFT code (113 atoms): 82 s on one H100.", "PBEsol points that relax a cluster, with the search for lower states, in the DFT code (113 atoms): 78 s on one H100.", "r²SCAN+rVV10 points that relax a cluster, with the search for lower states (first steps chosen on PET-MAD-S v1.6.0, corrected to them), in the DFT code (113 atoms): 68 s on one H100.", "RPBE points that relax a cluster, with the search for lower states (first steps chosen on PET-MAD-S v1.6.0, corrected to them), in the DFT code (113 atoms): 65 s on one H100.", "PBEsol single points of a cluster lifted off its slab, with the search for lower states, in the DFT code, 2 runs (5 atoms): 9 to 10 s each on one H100.", "r²SCAN+rVV10 points that relax a cluster, with the search for lower states, in the DFT code (113 atoms): 100 s on one H100.", "RPBE points that relax a cluster, with the search for lower states, in the DFT code (113 atoms): 92 s on one H100."]}